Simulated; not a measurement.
{"material": "Imma BaAg₂(112) on Pbcn Rh₂S₃(010)", "family": "metals on semiconductors and insulators", "design": {"substrate": "Rh2S3", "film": "BaAg2", "fit": 1}, "method": "One abrupt interface between two stoichiometric slabs in vacuum, at 0 K, with the film strained to the substrate. Each crystal was relaxed beforehand in r²SCAN+rVV10 in VASP. The learned potential PET-MAD ranked its faces and endings, and with D3 chose the arrangement, and but for a ferromagnet set the film's thinning and inner displacements and each slab's far face, which DFT holds as they are. r²SCAN+rVV10 in our DFT code (PAW, 480 eV, dipole correction) relaxed up to 6 Å on each side of the interface, and the same atoms of each slab alone, for up to three pairs of endings. The values are those of the pair with the highest work of separation less what its two cuts cost in the potential. Band edges are those of the unstrained bulk crystals in HSE06, plus any spin–orbit shift from r²SCAN in VASP, lined up by the atoms' potentials in each slab's middle, and followed to the interface along any field there.", "check_against_measurements": {"summary": "The barriers were compared with published measurements on 249 pairs, whatever face was measured and with a pair's two barriers related by its measured gap, and were 0.45 eV off for electrons and 0.53 for holes (root mean square), with the largest misses on wide gaps. Their differences between two substrates under one metal beat predicting none, though for electrons only narrowly without the gaps of over 5 eV, but those between two metals on one substrate didn't: they were 0.44 eV off against 0.38, though 70% of those measured at 0.2 eV or more had the right sign. The works were compared with those of 62 pairs, mostly from liquid drops on ceramics or glass and then raised by 28% (the median by which the solid metals' calculated surface energies exceed their liquids' measured surface tensions), and were 0.76 J/m² too high on average, most of all on nitrides, SiC and diamond, and their differences were worse than predicting none (1.04 against 0.54 J/m²). The dipole is unchecked. Where two metals' barriers were calculated to differ by 0.65 eV or more, the measured difference was typically a third of that, so a ranking of metals is the calculation's, and may not hold in real contacts. The 25 electron barriers that were calculated at 0.6 eV or less, with 1.5 eV or more for holes, were 0.5 eV too low on average. About a fifth of the library was added after this comparison: most of its magnets, ordered alloys and semimetals, every crystal of over 24 atoms, and those with Pr, Nd or a noble gas. Eleven electron barriers with those metals, seven of them Cr's, were then 0.77 eV off, or 0.43 without Cr on BN, which was 2.2 eV too low. Three more were stopped unfinished.", "properties": {"electron barrier": {"bar": "missed, with an error in a change of substrate of 0.63 eV, against a bar of 0.40 and 1.31 for predicting no change", "least_change_taken_as_resolved": "0.65 eV"}, "hole barrier": {"bar": "missed, with an error in a change of substrate of 0.80 eV, against a bar of 0.40 and 1.71 for predicting no change", "least_change_taken_as_resolved": "0.8 eV"}}, "failed": {"a barrier's change between two metals on one substrate": "an error of 0.44 eV, against a bar of 0.40 and 0.38 for predicting no change", "work of separation": "an error in a change of 1.04 J/m², against a bar of 0.45 and 0.54 for predicting no change"}}, "known_limit": "Against measurements of liquid metals on crystals with a gap, this method's works of separation did worse than predicting no change. They are those of ideal, clean faces, and can be many times the measured ones, above all on diamond, SiC and nitrides. Where a line on other endings gives only their values, their warnings weren't printed. Such an ending may have a field, charge in its bands, next to no gap or rearranged atoms, as about half of those in a test of junctions did.", "warnings": ["Nothing tests whether the two crystals would react, or whether this interface could be grown. Other faces, endings or oxygen contents can give very different values."], "caution": "Some of these results are doubtful; see the notes after them.", "substrate": {"formula": "Rh2S3", "space_group": "Pbcn", "lattice_lengths_A": [8.486, 5.989, 6.145], "face": "(010)", "cells_in_the_ending": 1, "outer_planes_before_relaxing": "S, S₂ at 0.4 Å, Rh₄ at 1.2 Å, S₂ at 2.1 Å", "hse06_gap_eV": 1.14, "spin_orbit_coupling_included": true, "bare_ionisation_energy_eV": 6.22, "bare_electron_affinity_eV": 5.07}, "film": {"formula": "BaAg2", "space_group": "Imma", "lattice_lengths_A": [4.95, 7.989, 8.359], "face": "(112)", "cells_in_the_ending": 1, "outer_planes_before_relaxing": "Ag, BaAg at 0.4 Å, BaAg at 1.2 Å, Ag at 1.6 Å", "bare_work_function_eV": 2.81}, "fit": "2 cells of BaAg₂(112) on 2 of Rh₂S₃(010), with [11-1] along [001], in 104.3 Å² and 208 atoms; the film is strained by −2.3% and −4.3% in the plane and +3.2% along its normal", "values": {"electron_barrier_eV": 0.62, "hole_barrier_eV": 0.52, "work_of_separation_J_per_m2": 1.94, "shortest_distance_across_A": 2.56, "interface_dipole_eV": -2.88}, "standard_errors": {"work_of_separation_J_per_m2": 0.01, "electron_barrier_eV": 0.01, "hole_barrier_eV": 0.01, "interface_dipole_eV": 0.11}, "definitions": {"electron_barrier_eV": "The substrate's conduction edge less the Fermi level.", "hole_barrier_eV": "The Fermi level less the substrate's valence edge.", "work_of_separation_J_per_m2": "The energy to part the interface into two relaxed slabs, with the film still strained.", "shortest_distance_across_A": "The shortest distance between an atom of the substrate and one of the film.", "interface_dipole_eV": "How far joining raises the film's levels against the substrate's, from where a common vacuum level puts them.", "standard_errors": "Rough allowances for tied endings, a field in a slab or charge in r²SCAN's bands. They aren't statistical, and leave out the method's own error."}, "search": ["the learned potential PET-MAD, with D3's dispersion, relaxed 48 placings of 3 pairs of endings, and has a work of separation of 1.89 J/m² for this one", "Rh₂S₃ ends, before relaxing and in one cell of its face, in S, S₂ at 0.4 Å, Rh₄ at 1.2 Å, S₂ at 2.1 Å", "BaAg₂ ends, before relaxing and in one cell of its face, in Ag, BaAg at 0.4 Å, BaAg at 1.2 Å, Ag at 1.6 Å"], "other_endings": ["in the same DFT with BaAg₂ ending in BaAg, BaAg at 0.9 Å, Ag at 1.3 Å, Ag at 2.6 Å, which ranks 0.06 J/m² behind: electron barrier 0.60 eV, hole barrier 0.55 eV, dipole −3.10 eV and work of separation 1.96 J/m²", "in the same DFT with BaAg₂ ending in BaAg, Ag at 0.5 Å, Ag at 1.8 Å, BaAg at 2.2 Å, which ranks 0.20 J/m² behind: electron barrier 0.60 eV, hole barrier 0.54 eV, dipole −3.09 eV and work of separation 1.83 J/m²", "another pair of endings ties with the first, in this ranking or in the potential's alone, so its values could have come first"], "bonding": "shortest distance across 2.56 Å (Ag–S, the film's atom first); contacts within 1.17 times their covalent radii and 0.7 Å of both atoms' shortest: Ag–S 4.8 per nm² at 2.56–2.92 Å, Ag–Rh 5.8 per nm² at 2.72–3.22 Å, Ba–S 9.6 per nm² at 2.80–3.71 Å, Ba–Rh 5.8 per nm² at 3.05–3.73 Å", "structure": {"cell_A": [[6.145, 0.0, 0.0], [0.0, 16.971, 0.0], [0.0, 0.0, 50.4]], "symbols": "S S S Rh Rh Rh Rh S S S S S S Rh Rh Rh Rh S S S S S S Rh Rh Rh Rh S S S S S S Rh Rh Rh Rh S S S S S S Rh Rh Rh Rh S S S S S S Rh Rh Rh Rh S S S S S S Rh Rh Rh Rh S S S S S S Rh Rh Rh Rh S S S S S S Rh Rh Rh Rh S S S S S S Rh Rh Rh Rh S S S S S S Rh Rh Rh Rh S S S S S S Rh Rh Rh Rh S S S S S S Rh Rh Rh Rh S S S S S S Rh Rh Rh Rh S S S S S S Rh Rh Rh Rh S S S S S S Rh Rh Rh Rh S S S Ag Ba Ag Ag Ba Ag Ag Ba Ag Ag Ba Ag Ag Ba Ag Ag Ba Ag Ag Ba Ag Ag Ba Ag Ag Ba Ag Ag Ba Ag Ag Ba Ag Ag Ba Ag Ag Ba Ag Ag Ba Ag Ag Ba Ag Ag Ba Ag", "substrate_atoms": 160, "positions_from_the_learned_potential_A": [[4.6, 4.24, 7.68], [3.76, 7.21, 7.98], [5.45, 1.28, 7.98], [5.91, 7.6, 8.9], [3.31, 0.88, 8.91], [2.96, 5.17, 8.86], [0.12, 3.32, 8.86], [0.68, 5.53, 9.56], [2.39, 2.95, 9.56], [1.54, 16.97, 10.02], [4.61, 0.0, 10.58], [5.51, 2.97, 10.96], [3.71, 5.52, 10.96], [3.25, 3.33, 11.75], [5.97, 5.15, 11.75], [0.2, 0.91, 11.78], [2.88, 7.57, 11.78], [2.42, 1.28, 12.61], [0.65, 7.2, 12.61], [1.54, 4.24, 12.98], [4.61, 4.24, 13.56], [3.73, 7.2, 13.92], [5.49, 1.29, 13.92], [5.94, 7.58, 14.76], [3.27, 0.91, 14.76], [2.87, 5.15, 14.77], [0.2, 3.34, 14.77], [0.65, 5.53, 15.61], [2.42, 2.96, 15.61], [1.54, 0.0, 15.97], [4.61, 0.0, 16.55], [5.49, 2.96, 16.92], [3.73, 5.53, 16.92], [3.27, 3.34, 17.75], [5.94, 5.15, 17.75], [0.2, 0.91, 17.77], [2.87, 7.58, 17.77], [2.42, 1.29, 18.6], [0.65, 7.2, 18.6], [1.54, 4.24, 18.97], [4.61, 4.24, 19.55], [3.73, 7.2, 19.91], [5.49, 1.29, 19.91], [5.94, 7.58, 20.75], [3.27, 0.91, 20.75], [2.87, 5.15, 20.76], [0.2, 3.34, 20.76], [0.65, 5.53, 21.6], [2.42, 2.96, 21.6], [1.54, 0.0, 21.96], [4.61, 0.0, 22.54], [5.49, 2.96, 22.9], [3.73, 5.53, 22.9], [3.27, 3.34, 23.74], [5.94, 5.15, 23.74], [0.2, 0.91, 23.76], [2.87, 7.58, 23.76], [2.42, 1.29, 24.59], [0.65, 7.2, 24.59], [1.54, 4.24, 24.96], [4.61, 4.24, 25.53], [3.71, 7.19, 25.9], [5.51, 1.29, 25.9], [5.95, 7.57, 26.72], [3.28, 0.91, 26.72], [2.87, 5.15, 26.75], [0.18, 3.34, 26.76], [0.61, 5.51, 27.59], [2.4, 2.95, 27.54], [1.59, 16.94, 27.92], [4.61, 0.01, 28.51], [5.39, 2.98, 28.95], [3.68, 5.54, 28.94], [3.1, 3.39, 29.71], [5.87, 5.16, 29.76], [0.21, 0.89, 29.64], [2.84, 7.54, 29.63], [2.4, 1.32, 30.64], [0.67, 7.2, 30.55], [1.37, 4.17, 31.05], [4.6, 12.72, 7.68], [3.76, 15.7, 7.98], [5.45, 9.76, 7.98], [5.91, 16.09, 8.9], [3.31, 9.37, 8.91], [2.96, 13.66, 8.86], [0.12, 11.81, 8.86], [0.68, 14.02, 9.56], [2.39, 11.44, 9.56], [1.54, 8.48, 10.02], [4.61, 8.49, 10.58], [5.51, 11.45, 10.96], [3.71, 14.0, 10.96], [3.25, 11.81, 11.75], [5.97, 13.64, 11.75], [0.2, 9.4, 11.78], [2.88, 16.06, 11.78], [2.42, 9.77, 12.61], [0.65, 15.69, 12.61], [1.54, 12.73, 12.98], [4.61, 12.73, 13.56], [3.73, 15.68, 13.92], [5.49, 9.77, 13.92], [5.94, 16.07, 14.76], [3.27, 9.39, 14.76], [2.87, 13.63, 14.77], [0.2, 11.82, 14.77], [0.65, 14.02, 15.61], [2.42, 11.44, 15.61], [1.54, 8.49, 15.97], [4.61, 8.49, 16.55], [5.49, 11.44, 16.92], [3.73, 14.02, 16.92], [3.27, 11.82, 17.75], [5.94, 13.63, 17.75], [0.2, 9.39, 17.77], [2.87, 16.07, 17.77], [2.42, 9.77, 18.6], [0.65, 15.68, 18.6], [1.54, 12.73, 18.97], [4.61, 12.73, 19.55], [3.73, 15.68, 19.91], [5.49, 9.77, 19.91], [5.94, 16.07, 20.75], [3.27, 9.39, 20.75], [2.87, 13.63, 20.76], [0.2, 11.82, 20.76], [0.65, 14.02, 21.6], [2.42, 11.44, 21.6], [1.54, 8.49, 21.96], [4.61, 8.49, 22.54], [5.49, 11.44, 22.9], [3.73, 14.02, 22.9], [3.27, 11.82, 23.74], [5.94, 13.63, 23.74], [0.2, 9.39, 23.76], [2.87, 16.07, 23.76], [2.42, 9.77, 24.59], [0.65, 15.68, 24.59], [1.54, 12.73, 24.96], [4.61, 12.73, 25.53], [3.73, 15.69, 25.89], [5.51, 9.78, 25.9], [5.97, 16.05, 26.73], [3.28, 9.4, 26.71], [2.9, 13.66, 26.74], [0.2, 11.83, 26.77], [0.66, 14.01, 27.58], [2.45, 11.47, 27.55], [1.54, 8.48, 27.85], [4.62, 8.48, 28.52], [5.53, 11.45, 28.99], [3.78, 14.06, 28.92], [3.27, 11.89, 29.67], [6.01, 13.66, 29.74], [0.25, 9.4, 29.63], [2.91, 16.1, 29.73], [2.46, 9.8, 30.48], [0.62, 15.75, 30.58], [1.72, 13.04, 30.96], [3.42, 6.71, 42.72], [5.2, 1.22, 42.6], [5.3, 4.78, 42.31], [5.2, 8.7, 41.7], [2.16, 3.68, 41.56], [0.99, 6.74, 41.3], [5.22, 3.36, 39.88], [4.09, 6.45, 39.51], [0.98, 1.41, 39.39], [0.96, 5.38, 38.73], [0.95, 8.83, 38.52], [2.88, 3.39, 38.21], [4.13, 8.59, 36.89], [5.98, 3.19, 36.41], [6.13, 7.34, 35.39], [2.9, 2.08, 35.59], [2.96, 5.71, 35.68], [2.25, 8.92, 34.86], [5.63, 5.23, 33.64], [4.56, 8.36, 32.2], [1.88, 3.58, 33.5], [1.57, 6.96, 32.94], [5.08, 2.28, 32.04], [3.6, 5.3, 31.76], [0.35, 15.2, 42.72], [2.13, 9.71, 42.6], [2.23, 13.27, 42.31], [2.13, 0.22, 41.7], [5.23, 12.17, 41.56], [4.06, 15.23, 41.3], [2.15, 11.85, 39.88], [1.02, 14.94, 39.51], [4.05, 9.89, 39.39], [4.04, 13.87, 38.73], [4.03, 0.35, 38.52], [5.95, 11.88, 38.21], [0.93, 0.13, 36.76], [2.82, 11.7, 36.73], [2.83, 15.11, 36.33], [5.98, 10.3, 35.74], [5.82, 13.97, 35.41], [4.8, 0.08, 34.9], [2.88, 13.75, 33.9], [1.76, 16.78, 33.21], [3.99, 11.1, 33.96], [4.74, 15.62, 32.33], [0.91, 10.96, 32.64], [4.47, 12.9, 31.89]], "relaxed_positions_A": [[4.6, 4.24, 7.68], [3.76, 7.21, 7.98], [5.45, 1.28, 7.98], [5.91, 7.6, 8.9], [3.31, 0.88, 8.91], [2.96, 5.17, 8.86], [0.12, 3.32, 8.86], [0.68, 5.53, 9.56], [2.39, 2.95, 9.56], [1.54, 16.97, 10.02], [4.61, 0.0, 10.58], [5.51, 2.97, 10.96], [3.71, 5.52, 10.96], [3.25, 3.33, 11.75], [5.97, 5.15, 11.75], [0.2, 0.91, 11.78], [2.88, 7.57, 11.78], [2.42, 1.28, 12.61], [0.65, 7.2, 12.61], [1.54, 4.24, 12.98], [4.61, 4.24, 13.56], [3.73, 7.2, 13.92], [5.49, 1.29, 13.92], [5.94, 7.58, 14.76], [3.27, 0.91, 14.76], [2.87, 5.15, 14.77], [0.2, 3.34, 14.77], [0.65, 5.53, 15.61], [2.42, 2.96, 15.61], [1.54, 0.0, 15.97], [4.61, 0.0, 16.55], [5.49, 2.96, 16.92], [3.73, 5.53, 16.92], [3.27, 3.34, 17.75], [5.94, 5.15, 17.75], [0.2, 0.91, 17.77], [2.87, 7.58, 17.77], [2.42, 1.29, 18.6], [0.65, 7.2, 18.6], [1.54, 4.24, 18.97], [4.61, 4.24, 19.55], [3.73, 7.2, 19.91], [5.49, 1.29, 19.91], [5.94, 7.58, 20.75], [3.27, 0.91, 20.75], [2.87, 5.15, 20.76], [0.2, 3.34, 20.76], [0.65, 5.53, 21.6], [2.42, 2.96, 21.6], [1.54, 0.0, 21.96], [4.61, 0.0, 22.54], [5.49, 2.96, 22.9], [3.73, 5.53, 22.9], [3.27, 3.34, 23.74], [5.94, 5.15, 23.74], [0.2, 0.91, 23.76], [2.87, 7.58, 23.76], [2.42, 1.29, 24.59], [0.65, 7.2, 24.59], [1.54, 4.24, 24.96], [4.61, 4.24, 25.53], [3.72, 7.19, 25.9], [5.5, 1.29, 25.9], [5.95, 7.57, 26.73], [3.28, 0.9, 26.73], [2.87, 5.14, 26.75], [0.17, 3.34, 26.77], [0.6, 5.51, 27.62], [2.4, 2.95, 27.57], [1.58, 16.94, 27.94], [4.61, 0.0, 28.52], [5.4, 2.97, 28.94], [3.67, 5.53, 28.91], [3.16, 3.43, 29.71], [5.83, 5.14, 29.78], [0.18, 0.89, 29.65], [2.84, 7.52, 29.63], [2.41, 1.32, 30.66], [0.65, 7.19, 30.58], [1.38, 4.16, 31.04], [4.6, 12.72, 7.68], [3.76, 15.7, 7.98], [5.45, 9.76, 7.98], [5.91, 16.09, 8.9], [3.31, 9.37, 8.91], [2.96, 13.66, 8.86], [0.12, 11.81, 8.86], [0.68, 14.02, 9.56], [2.39, 11.44, 9.56], [1.54, 8.48, 10.02], [4.61, 8.49, 10.58], [5.51, 11.45, 10.96], [3.71, 14.0, 10.96], [3.25, 11.81, 11.75], [5.97, 13.64, 11.75], [0.2, 9.4, 11.78], [2.88, 16.06, 11.78], [2.42, 9.77, 12.61], [0.65, 15.69, 12.61], [1.54, 12.73, 12.98], [4.61, 12.73, 13.56], [3.73, 15.68, 13.92], [5.49, 9.77, 13.92], [5.94, 16.07, 14.76], [3.27, 9.39, 14.76], [2.87, 13.63, 14.77], [0.2, 11.82, 14.77], [0.65, 14.02, 15.61], [2.42, 11.44, 15.61], [1.54, 8.49, 15.97], [4.61, 8.49, 16.55], [5.49, 11.44, 16.92], [3.73, 14.02, 16.92], [3.27, 11.82, 17.75], [5.94, 13.63, 17.75], [0.2, 9.39, 17.77], [2.87, 16.07, 17.77], [2.42, 9.77, 18.6], [0.65, 15.68, 18.6], [1.54, 12.73, 18.97], [4.61, 12.73, 19.55], [3.73, 15.68, 19.91], [5.49, 9.77, 19.91], [5.94, 16.07, 20.75], [3.27, 9.39, 20.75], [2.87, 13.63, 20.76], [0.2, 11.82, 20.76], [0.65, 14.02, 21.6], [2.42, 11.44, 21.6], [1.54, 8.49, 21.96], [4.61, 8.49, 22.54], [5.49, 11.44, 22.9], [3.73, 14.02, 22.9], [3.27, 11.82, 23.74], [5.94, 13.63, 23.74], [0.2, 9.39, 23.76], [2.87, 16.07, 23.76], [2.42, 9.77, 24.59], [0.65, 15.68, 24.59], [1.54, 12.73, 24.96], [4.61, 12.73, 25.53], [3.73, 15.69, 25.9], [5.51, 9.78, 25.9], [5.96, 16.06, 26.74], [3.28, 9.39, 26.72], [2.9, 13.65, 26.76], [0.2, 11.83, 26.78], [0.66, 14.01, 27.59], [2.46, 11.46, 27.59], [1.54, 8.49, 27.88], [4.61, 8.48, 28.52], [5.52, 11.46, 28.97], [3.79, 14.05, 28.93], [3.31, 11.9, 29.69], [6.0, 13.64, 29.74], [0.21, 9.42, 29.64], [2.92, 16.1, 29.75], [2.45, 9.78, 30.52], [0.61, 15.75, 30.61], [1.73, 13.05, 30.98], [3.44, 6.74, 42.73], [5.22, 1.25, 42.61], [5.32, 4.8, 42.32], [5.22, 8.73, 41.71], [2.18, 3.7, 41.57], [1.01, 6.77, 41.3], [5.24, 3.39, 39.88], [4.11, 6.48, 39.52], [1.0, 1.43, 39.4], [0.98, 5.41, 38.73], [0.97, 8.86, 38.53], [2.9, 3.42, 38.22], [4.12, 8.58, 36.9], [5.98, 3.24, 36.41], [6.14, 7.27, 35.47], [2.89, 2.07, 35.62], [2.96, 5.7, 35.59], [2.2, 8.93, 34.93], [5.71, 5.24, 33.56], [4.57, 8.38, 32.23], [1.86, 3.5, 33.48], [1.58, 7.05, 32.95], [5.07, 2.25, 32.08], [3.55, 5.3, 31.86], [0.37, 15.22, 42.73], [2.14, 9.73, 42.61], [2.25, 13.29, 42.32], [2.15, 0.24, 41.71], [5.25, 12.19, 41.57], [4.08, 15.25, 41.3], [2.16, 11.87, 39.88], [1.04, 14.96, 39.52], [4.07, 9.92, 39.4], [4.05, 13.89, 38.73], [4.04, 0.37, 38.53], [5.97, 11.9, 38.22], [0.94, 0.14, 36.76], [2.84, 11.72, 36.74], [2.84, 15.12, 36.33], [5.96, 10.3, 35.76], [5.8, 13.95, 35.35], [4.78, 0.08, 34.96], [2.83, 13.74, 33.87], [1.77, 16.8, 33.23], [3.97, 11.11, 33.96], [4.7, 15.64, 32.26], [0.91, 10.96, 32.65], [4.49, 12.91, 31.92]], "largest_force_eV_per_A": 0.078}, "notes_on_the_results": {"warnings": ["Alone, the slab of Rh₂S₃ has states deep in its gap, as a face that isn't fully reconstructed does. Its bare levels, the dipole and the work may therefore be far from a real surface's.", "The interface has rearranged, moving an atom of Ag in BaAg₂ by 2.4 Å. The work includes that, and another search could end elsewhere."]}, "run_times": ["structure search with the learned potential PET-MAD and D3 (208 atoms): 480 s on 16 vCPUs (AMD EPYC).", "r²SCAN+rVV10 potentials and edges of a bulk crystal in our DFT code (20 atoms): 7 s on 16 vCPUs (AMD EPYC).", "HSE06 band edges of a bulk crystal in our DFT code (20 atoms): 10 s on 60 vCPUs (AMD EPYC).", "r²SCAN+rVV10 relaxation of a slab in our DFT code, 9 runs (48 to 208 atoms): 58 to 4,359 s each on 16 vCPUs (AMD EPYC, Intel Xeon).", "r²SCAN+rVV10 single point of a slab in our DFT code, 3 runs (208 atoms): 282 to 379 s each on 60 vCPUs (AMD EPYC).", "r²SCAN+rVV10 single point of a slab in our DFT code, 4 runs (48 to 160 atoms): 53 to 324 s each on 16 vCPUs (AMD EPYC, Intel Xeon)."]}